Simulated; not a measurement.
{"formula": "Sr3ZrSi2O9", "space_group": "P2_1/c", "property": "effective masses", "method": {"name": "r²SCAN without spin–orbit coupling or phonons, as the bare bands' conductivity masses, averaged over each edge's carriers at 300 K", "program": "The DFT code and BoltzTraP2 26.3.1", "known_error": "We have no test on bands as narrow as its holes', whose masses depend strongly on the functional, and whose real carriers often hop as small polarons, while in our tests the electrons' masses of 12 semiconductors were 8% off HSE06's."}, "notes": ["A carrier's mass is the harmonic mean over directions.", "The distance to the next band is the least at one k-point, among the states within 0.1 eV of the edge.", "A density-of-states mass gives the effective density of states at 300 K, and can lie under the conductivity mass where a band isn't parabolic.", "Coordinates of k are in the reciprocal axes of the conventional cell.", "The remaining notes are on the crystal's structure and ground state.", "The gap in r²SCAN is typically 20 to 30% too narrow, by our tests."], "structure": {"cell": {"a": 7.597, "b": 10.368, "c": 10.943, "beta": 91.24}, "sites": [["Sr", "4e", 0.1182, 0.1594, 0.0804], ["Sr", "4e", 0.3688, 0.0796, 0.3856], ["Sr", "4e", 0.3697, 0.6841, 0.4053], ["Zr", "4e", 0.1192, 0.5582, 0.1122], ["Si", "4e", 0.1679, 0.6271, 0.6897], ["Si", "4e", 0.4069, 0.137, 0.7966], ["O", "4e", 0.0821, 0.5074, 0.7628], ["O", "4e", 0.0889, 0.1104, 0.5078], ["O", "4e", 0.1061, 0.7302, 0.2334], ["O", "4e", 0.1462, 0.6014, 0.5453], ["O", "4e", 0.3147, 0.0051, 0.7486], ["O", "4e", 0.3259, 0.6118, 0.0176], ["O", "4e", 0.359, 0.2368, 0.2154], ["O", "4e", 0.3797, 0.6132, 0.7315], ["O", "4e", 0.3813, 0.1646, 0.9401]], "relaxed_in": "r²SCAN", "starting_structure": "a guess, made by putting other elements into another crystal's structure, and relaxing or resizing it with learned potentials"}, "values": {"electron_mass_mₑ": 2.0, "electron_masses_by_direction_mₑ": {"at 5° from [101]": 1.4, "at 26° from [10−1]": 2.4, "along b": 2.6}, "electron_density_of_states_mass_mₑ": 1.4, "effective_density_of_conduction_states_at_300_K_per_cm3": 4.3e+19, "conduction_bottom_at": "Γ", "distance_to_the_next_conduction_band_eV": 0.07, "hole_mass_mₑ": 6.3, "hole_masses_by_direction_mₑ": {"at 27° from [101]": 3.4, "along b": 9.1, "at 7° from [10−1]": 13}, "hole_density_of_states_mass_mₑ": 6.7, "effective_density_of_valence_states_at_300_K_per_cm3": 4.3e+20, "valence_top_at": "zone-boundary point k = (0.5, 0, 0)", "distance_to_the_next_valence_band_eV": 0.0}, "ground_state": {"method": "r²SCAN", "program": "dft", "energy_above_hull_meV_per_atom": 0, "magnetic_order": "none"}, "run_times": {"this_property": ["r²SCAN single point with band energies, 6 runs (60 atoms, 12 k-points): from 13 s (bands at 1 k-point) to 4.3 min (bands at 320 k-points) on 16 vCPUs, summing to 13 min.", "BoltzTraP2, band interpolation and Boltzmann transport (60 atoms, 20 bands, 337 irreducible k-points): 5 s on 4 vCPUs (AMD EPYC).", "Together these used 3.6 vCPU-hours."]}}